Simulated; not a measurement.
{"formula": "FeAt2", "space_group": "Ibam", "property": "altermagnetism and spin splitting", "method": {"name": "r²SCAN+rVV10", "program": "dft", "known_error": "Its classing of a given order agreed with a second analysis for all 137 antiferromagnets in our tests, so it is as sure as the calculated order and structure."}, "notes": ["These values belong to the calculated collinear order, which may well not be the real one, and another order would have others.", "The values leave out spin–orbit coupling.", "The remaining notes are on the crystal's structure and ground state.", "Nearly all the compounds of At from which the hull is built are copies of like elements' compounds, so a missing competing phase is likelier than usual.", "Spin–orbit coupling, left out unless a result names it, is strong in At. In our r²SCAN tests it raised four astatides' formation energies by 0.2 eV per At atom, lowered KAtF₄'s by as much, and narrowed the astatides' gaps by up to 0.9 eV.", "Without a U, the gap in r²SCAN+rVV10 of a compound with moments on an open d shell can be several times too narrow.", "r²SCAN+rVV10 can choose the wrong magnetic order, or give one to a crystal that really has none."], "caution": "The crystal's structure or ground state is in some doubt; see the notes after the results.", "structure": {"cell": {"a": 6.31, "b": 12.537, "c": 5.779}, "sites": [["Fe", "4a", 0, 0, 0.25], ["At", "8j", 0.256, 0.1288, 0]], "relaxed_in": "r²SCAN+rVV10", "starting_structure": "a guess, made by putting other elements into another crystal's structure, with its cell estimated from like compounds, by learned potentials and a fit to DFT's volumes"}, "values": {"is_altermagnet": false, "largest_spin_moment_within_a_sphere_μB": 3.41}, "ground_state": {"method": "r²SCAN+rVV10", "program": "dft", "energy_above_hull_meV_per_atom": 0, "magnetic_order": "antiferromagnetic"}, "notes_on_the_results": {"notes": ["In the calculated order, spins are parallel out to 5.78 Å, and opposed in all of the Fe–Fe pairs at 6.31 Å and in all at 6.94 Å. The real crystal's pattern can be another.", "It isn't an altermagnet, since a translation takes one spin's atoms to the other's, which makes the two spins' bands the same at every k-point. None of the orders that were searched is one.", "The remaining notes are on the crystal's structure and ground state.", "The crystal's relaxation moved far from the starting structure.", "The ground state's band edges weren't searched for again with spin–orbit coupling, so its gap with that may be too wide."]}}